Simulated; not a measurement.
{"subject": "Segregation of Ta to the Σ9 (221)[1-10] symmetric tilt boundary of Cu (fcc)", "series": ["Guests at the Σ9 (221)[1-10] symmetric tilt boundary of Cu (fcc), in which the guest changes", "Ta at the grain boundaries of Cu (fcc), in which the boundary changes", "Ta at the Σ9 (221)[1-10] symmetric tilt boundary of fcc metals, in which the host changes"], "method": "Plane-wave PAW r²SCAN, at a cutoff of 450 eV, with no spin–orbit coupling, zero-point energy or entropy. The periodic cell has 160 sites and one guest for every 0.77 nm² of the boundary, 9.1 Å from its images. Its size is fixed, and its second boundary, whose atoms are held, is 12.2 Å away. The learned potential PET-MAD proposed forms at the boundary from 21 starts. r²SCAN relaxed 6 of those forms, mostly the likeliest to be lowest. The perfect crystal, in a cell of 108 sites, was searched likewise. The starts had the guest both on sites and in holes, and an atom that it replaces goes to the perfect crystal. A guest beside a vacancy wasn't tried, and a large one may lie lower there. Relaxations ran to 0.015 eV/Å, looser than the program's default, on 5 k-points with a Gaussian smearing of 0.25 eV. Each energy is a single point on 31 k-points, at a smearing of 0.15 eV, with a search for lower electronic states, extrapolated to no smearing. In those the program solves a few k-points and interpolates to the rest, which isn't its default, and the search's trials take a coarser mesh. The other cells' meshes are about as dense. The other methods are such single points on r²SCAN's lowest structures, scaled to their own volume of Cu: PBEsol (360 eV, lengths × 0.9964) and RPBE (360 eV, lengths × 1.0269). Neighbours are an element's atoms up to 1.25 times as far as its nearest. A segregation energy is a form's energy less that of the guest's lowest form in the perfect crystal, so a negative one means that the boundary binds it. Whether the guest would dissolve or precipitate isn't tested.", "known_errors": "In our tests on 14 cases in metals, twice the area moved the lowest segregation energy by 0.04 eV on average (6% of the mean size, and at most 0.20 eV), and the change in the work of separation by 0.05 eV on average (5% of the mean size, and at most 0.39 eV). Harder searches on other potentials found a form over 0.05 eV lower, in the bulk or at the boundary, in none of 40 random cases, and on the faces in 1 of 40.", "lab_check": "This sort missed its lab check, of segregation energies in metals. Differences between guests' enthalpies in one metal were off by 0.43 eV, or 139% of their measured size. The median of three of our higher-energy boundaries stood for a polycrystal. Ours is the lowest site's energy at 0 K, while a measurement is made hot, and averages over many sites.", "clean_boundary": {"method": "r²SCAN", "crystal": "fcc", "sigma": 9, "disorientation_deg": 38.94, "energy_J_m2": 0.876, "excess_volume_A": 0.25, "work_of_separation_J_m2": 2.66, "roomiest_hole_radius_A": 1.96, "roomiest_hole_radius_in_the_bulk_A": 1.79, "repeat_in_coincidence_cells": 1, "found_by": "A search of 1,177 trials on interatomic potentials, ranked by the learned PET-MAD, varied the grains' slide, the boundary's number of atoms and its repeat, at the crystal's composition. r²SCAN relaxed the lowest candidates, and this is the lowest of those that ended soundly, or the simplest that ties with it."}, "in_the_perfect_crystal": [{"form": "in place of Cu", "r²SCAN": {"site_without_the_guest": {"neighbours": "12 Cu at a mean 2.53 Å", "Voronoi_volume_A3": 11.4}, "guest_to_neighbours_A": {"Cu": [2.59, 2.59, 2.59, 2.59, 2.59, 2.59, 2.59, 2.59, 2.59, 2.59, 2.59, 2.59]}, "guest_Voronoi_volume_A3": 12.3, "largest_move_of_the_host_A": 0.06, "guest_Bader_charge_e": 1.18}}], "at_the_boundary": [{"form": "in place of Cu, 1.1 Å from the plane (the roomiest site)", "such_places_per_nm2": 10.43, "r²SCAN": {"site_without_the_guest": {"neighbours": "10 Cu at a mean 2.50 Å", "Voronoi_volume_A3": 12.4}, "guest_off_that_site_A": 0.38, "guest_to_neighbours_A": {"Cu": [2.45, 2.55, 2.55, 2.6, 2.6, 2.7, 2.7, 2.73, 2.76, 2.76, 2.81]}, "guest_Voronoi_volume_A3": 13.8, "largest_move_of_the_host_A": 0.33, "guest_Bader_charge_e": 1.25, "segregation_energy_eV": -0.31}}, {"form": "in place of Cu, 1.6 Å from the plane", "such_places_per_nm2": 10.43, "r²SCAN": {"site_without_the_guest": {"neighbours": "12 Cu at a mean 2.58 Å", "Voronoi_volume_A3": 12.1}, "guest_to_neighbours_A": {"Cu": [2.55, 2.55, 2.56, 2.56, 2.58, 2.58, 2.68, 2.68, 2.69, 2.7, 2.7, 2.87]}, "guest_Voronoi_volume_A3": 13.2, "largest_move_of_the_host_A": 0.18, "guest_Bader_charge_e": 1.19, "segregation_energy_eV": -0.21}}, {"form": "in place of Cu, 3.4 Å from the plane", "such_places_per_nm2": 10.43, "r²SCAN": {"site_without_the_guest": {"neighbours": "12 Cu at a mean 2.54 Å", "Voronoi_volume_A3": 11.5}, "guest_to_neighbours_A": {"Cu": [2.58, 2.58, 2.58, 2.58, 2.59, 2.59, 2.59, 2.61, 2.61, 2.63, 2.64, 2.64]}, "guest_Voronoi_volume_A3": 12.5, "largest_move_of_the_host_A": 0.16, "guest_Bader_charge_e": 1.19, "segregation_energy_eV": -0.2}}, {"form": "in place of Cu, 2.2 Å from the plane", "such_places_per_nm2": 10.43, "r²SCAN": {"site_without_the_guest": {"neighbours": "11 Cu at a mean 2.52 Å", "Voronoi_volume_A3": 12.0}, "guest_to_neighbours_A": {"Cu": [2.53, 2.54, 2.54, 2.54, 2.57, 2.57, 2.63, 2.63, 2.63, 2.64, 2.69]}, "guest_Voronoi_volume_A3": 13.0, "largest_move_of_the_host_A": 0.21, "guest_Bader_charge_e": 1.17, "segregation_energy_eV": -0.07}}, {"form": "in place of Cu, 2.9 Å from the plane (the tightest site)", "such_places_per_nm2": 10.43, "r²SCAN": {"site_without_the_guest": {"neighbours": "12 Cu at a mean 2.52 Å", "Voronoi_volume_A3": 11.3}, "guest_to_neighbours_A": {"Cu": [2.52, 2.58, 2.58, 2.59, 2.59, 2.59, 2.59, 2.59, 2.61, 2.61, 2.61, 2.61]}, "guest_Voronoi_volume_A3": 12.3, "largest_move_of_the_host_A": 0.16, "guest_Bader_charge_e": 1.19, "segregation_energy_eV": -0.06}}, {"form": "in place of Cu, 0.5 Å from the plane", "such_places_per_nm2": 10.43, "r²SCAN": {"site_without_the_guest": {"neighbours": "10 Cu at a mean 2.47 Å", "Voronoi_volume_A3": 11.7}, "guest_to_neighbours_A": {"Cu": [2.45, 2.52, 2.52, 2.58, 2.58, 2.59, 2.59, 2.6, 2.62, 2.62]}, "guest_Voronoi_volume_A3": 13.2, "largest_move_of_the_host_A": 0.25, "guest_Bader_charge_e": 1.16, "segregation_energy_eV": 0.22}}], "lowest_form": {"segregation_energy_eV": {"r²SCAN": -0.31, "PBEsol": -0.32, "RPBE": -0.18}, "agreement": "The methods agree on the sign. In r²SCAN, PBEsol and RPBE the boundary binds the guest. They span 0.14 eV, or 44% of the largest."}, "cohesion": {"method": "The cell is parted at the weakest cut that was found for the clean boundary (others may be as weak) by 13 Å of vacuum, with a dipole correction, and relaxed. The change in the work of separation is the guest's energy on the faces less that in its lowest form at the boundary (Rice and Wang's measure), so a positive one strengthens it and a negative one embrittles it. This is ideal brittle parting, with no plasticity, and it matters only as far as the guest gathers there. r²SCAN relaxed 4 of the potential's forms on the faces.", "lab_check": "This sort passed its lab check, of the sign of a guest's effect on cohesion in metals. Most of those measurements are loose, and the size of the change is unchecked.", "with_the_guest_in_its_lowest_form_on_or_just_under_either_face": {"form": "in place of Cu, 2.1 Å beneath the outermost plane of a face", "r²SCAN": {"site_without_the_guest": {"neighbours": "12 Cu at a mean 2.52 Å", "Voronoi_volume_A3": 11.4}, "guest_to_neighbours_A": {"Cu": [2.47, 2.56, 2.57, 2.58, 2.59, 2.6, 2.6, 2.61, 2.61, 2.64, 2.64, 2.68]}, "guest_Voronoi_volume_A3": 12.4, "largest_move_of_the_host_A": 0.23, "guest_Bader_charge_e": 1.21, "change_in_work_function_eV": -0.13, "segregation_energy_eV": -0.33}, "change_in_work_of_separation_eV_per_guest": {"r²SCAN": -0.02, "PBEsol": 0.01, "RPBE": -0.1}, "at_this_coverage": {"r²SCAN": {"J_m2": 0.0, "percent_of_the_clean_work": -0.2}}, "agreement": "In RPBE it lowers the work of separation of the boundary. In r²SCAN and PBEsol the value is within 0.05 eV of zero. They span 0.11 eV, or 110% of the largest."}, "with_the_guest_left_where_that_cut_finds_it": {"form": "in place of Cu, 0.4 Å beneath the outermost plane of a face, though open to the vacuum", "r²SCAN": {"site_without_the_guest": {"neighbours": "9 Cu at a mean 2.51 Å"}, "guest_to_neighbours_A": {"Cu": [2.55, 2.55, 2.57, 2.57, 2.58, 2.58, 2.59, 2.6, 2.6]}, "largest_move_of_the_host_A": 0.13, "guest_Bader_charge_e": 1.08, "change_in_work_function_eV": 0.08, "segregation_energy_eV": 0.52}, "change_in_work_of_separation_eV_per_guest": {"r²SCAN": 0.83, "PBEsol": 0.84, "RPBE": 0.83}, "at_this_coverage": {"r²SCAN": {"J_m2": 0.17, "percent_of_the_clean_work": 6.5}}, "agreement": "The methods agree on the sign. In r²SCAN, PBEsol and RPBE it raises the work of this parting, which isn't the easiest. They span 0.01 eV, or 1% of the largest."}}, "structure": {"about": "The lowest form at the boundary, relaxed in r²SCAN, in Å, from the guest outwards. The boundary is normal to z.", "cell": [[5.057, 7.585, 0.0], [-5.057, 7.585, 0.0], [0.0, 0.0, 24.346]], "atoms": "Ta 0.00 0.00 0.00; Cu 0.00 -2.11 1.25; Cu 1.34 2.17 0.12; Cu -1.34 2.17 0.12; Cu -2.58 -0.01 -0.36; Cu 2.58 -0.01 -0.36; Cu 1.27 -2.20 -0.91; Cu -1.27 -2.20 -0.91; Cu 0.00 1.60 2.21; Cu 1.26 1.20 -2.14; Cu -1.26 1.20 -2.14; Cu 0.00 -0.90 -2.66; Cu 1.22 -0.53 2.82; Cu -1.22 -0.53 2.82; Cu 2.49 -1.83 1.19; Cu -2.50 -1.83 1.19; Cu 2.50 1.49 2.20; Cu -2.51 1.49 2.20; Cu 0.00 3.34 -1.58; Cu 2.53 -0.92 -2.71; Cu -2.54 -0.92 -2.71; Cu 1.24 3.78 1.80; Cu -1.24 3.78 1.80; Cu 0.00 -2.67 3.58; Cu 2.54 3.33 -1.62; Cu -2.55 3.33 -1.61; Cu 0.00 -4.23 -1.59; Cu 3.80 1.22 -2.21; Cu -1.34 -3.96 1.82; Cu 1.33 -3.96 1.82; Cu -3.81 1.22 -2.21; Cu -0.01 2.46 -3.95; Cu 1.25 -3.00 -3.35; Cu -1.27 -3.00 -3.35; Cu 1.25 0.35 -4.51; Cu -0.01 0.73 4.64; Cu -1.27 0.35 -4.51; Cu 3.77 -0.53 2.89; Cu -3.78 -0.53 2.89; Cu 2.51 -2.61 3.56; Cu -2.52 -2.61 3.56; Cu 1.26 2.83 4.08; Cu -1.28 2.83 4.08; Cu 2.52 2.47 -3.97; Cu -2.54 2.47 -3.97; Cu 2.50 0.71 4.65; Cu -2.52 0.71 4.65; Cu -0.01 -1.75 -5.11; Cu -1.26 5.37 -0.90; Cu 1.26 5.37 -0.90; Cu 1.25 -1.35 5.29; Cu -1.27 -1.35 5.29; Cu 1.23 -5.54 0.09; Cu -1.23 -5.54 0.09; Cu 1.26 4.57 -3.34; Cu -1.27 4.58 -3.34; Cu 3.78 0.34 -4.53; Cu -3.80 0.35 -4.53; Cu 0.00 5.81 1.21; Cu 2.52 -1.76 -5.11; Cu -2.54 -1.76 -5.11; Cu -0.01 4.99 3.57; Cu 1.26 -4.80 4.10; Cu -1.28 -4.80 4.09; Cu -0.01 -5.10 -3.97; Cu 0.00 -6.08 2.22; Cu -0.02 1.62 -6.31; Cu 3.77 -1.35 5.31; Cu -3.80 -1.35 5.31; Cu -0.01 -3.49 5.89; Cu 1.25 1.99 6.44; Cu -1.28 1.99 6.44; Cu 1.25 3.73 -5.73; Cu -1.28 3.73 -5.73; Cu 2.51 1.62 -6.32; Cu -2.54 1.62 -6.32; Cu 1.25 -0.50 -6.88; Cu -1.28 -0.50 -6.88; Cu 1.25 -3.84 -5.74; Cu -1.28 -3.84 -5.74; Cu -0.02 -0.09 7.07; Cu -0.01 4.11 5.88; Cu -0.01 6.66 -2.72; Cu 2.51 -3.48 5.88; Cu -2.54 -3.48 5.88; Cu 2.51 -0.09 7.08; Cu -2.54 -0.09 7.08; Cu 0.00 7.54 -0.40; Cu -0.01 5.83 -5.12; Cu 3.78 -0.50 -6.89; Cu -3.81 -0.50 -6.89; Cu -0.02 -2.59 -7.52; Cu 1.25 -2.19 7.66; Cu -1.28 -2.19 7.66; Cu -0.01 -6.88 4.66; Cu 2.51 -2.60 -7.52; Cu -2.55 -2.60 -7.52; Cu 1.25 -5.60 6.45; Cu -1.28 -5.60 6.45; Cu -0.02 0.76 -8.64; Cu -0.02 -5.96 -6.32; Cu 1.24 2.89 -8.12; Cu -1.28 2.89 -8.12; Cu -0.02 3.26 8.23; Cu 1.24 1.17 8.86; Cu -0.02 4.99 -7.52; Cu -1.28 1.17 8.86; Cu 2.51 0.76 -8.65; Cu -2.55 0.76 -8.65; Cu 2.51 3.26 8.23; Cu -2.55 3.26 8.23; Cu -0.02 -4.33 8.23; Cu 1.25 5.39 7.66; Cu -1.28 5.39 7.66; Cu 1.24 -4.69 -8.12; Cu -1.29 -4.69 -8.12; Cu 1.24 -1.36 -9.29; Cu -1.29 -1.36 -9.29; Cu -0.02 -0.91 9.46; Cu 3.77 1.17 8.86; Cu -3.81 1.17 8.86; Cu 2.51 -0.92 9.46; Cu -2.55 -0.92 9.46; Cu 3.77 -1.36 -9.29; Cu -3.82 -1.36 -9.29; Cu -0.01 7.49 7.08; Cu 1.24 -3.05 9.99; Cu -0.03 -3.42 -9.95; Cu -1.29 -3.05 9.99; Cu 1.24 1.99 -10.45; Cu -1.29 1.99 -10.45; Cu -0.03 4.16 -9.95; Cu 2.50 -3.42 -9.95; Cu -2.56 -3.42 -9.95; Cu -0.03 2.42 10.63; Cu -0.03 -0.06 -10.96; Cu -0.02 -6.83 -8.65; Cu 1.24 4.53 9.99; Cu -1.29 4.53 9.99; Cu 2.50 2.42 10.63; Cu -2.55 2.42 10.63; Cu 2.50 -0.06 -10.96; Cu -2.56 -0.06 -10.96; Cu 1.24 0.37 11.29; Cu -1.29 0.37 11.29; Cu -0.02 6.67 9.46; Cu -0.02 -5.16 10.63; Cu 3.76 0.37 11.29; Cu 1.24 -5.59 -10.45; Cu -3.82 0.37 11.29; Cu -1.29 -5.59 -10.45; Cu -0.03 -1.80 11.79; Cu 2.50 -1.80 11.79; Cu -2.56 -1.80 11.79; Cu 1.24 3.74 -12.05; Cu -1.29 3.74 -12.05; Cu 1.24 -3.85 -12.05; Cu -1.29 -3.85 -12.05; Cu -0.03 5.79 11.79; Cu -0.03 7.53 -10.96"}, "run_times": ["relaxations with the learned potential PET-MAD, which propose the guest's sites, 3 runs (108 to 160 atoms): 130 to 471 s each on 16 vCPUs (AMD EPYC).", "r²SCAN relaxation, 5 runs (108 to 160 atoms): 95 to 391 s each on 8 vCPUs (AMD EPYC).", "r²SCAN single point, with a search for lower electronic states, in the DFT code, 2 runs (108 atoms): 354 to 634 s each on 16 vCPUs (AMD EPYC).", "PBEsol stresses of the perfect crystal, for its lattice, in the DFT code (1 atoms): 4 s on 16 vCPUs (AMD EPYC).", "PBEsol single point, with a search for lower electronic states, in the DFT code, 2 runs (108 atoms): 319 to 618 s each on 8 vCPUs (AMD EPYC).", "RPBE stresses of the perfect crystal, for its lattice, in the DFT code (1 atoms): 5 s on 16 vCPUs (AMD EPYC).", "RPBE single point, with a search for lower electronic states, in the DFT code, 2 runs (108 atoms): 466 to 627 s each on 8 vCPUs (AMD EPYC).", "r²SCAN relaxation, 8 runs (160 atoms): 11 to 26 s each on one H200.", "r²SCAN relaxation, 5 runs (160 atoms): 15 to 21 s each on one H100.", "r²SCAN single point, with a search for lower electronic states, in the DFT code, 7 runs (160 atoms): 32 to 70 s each on one H200.", "r²SCAN single point, with a search for lower electronic states, in the DFT code, 3 runs (160 atoms): 35 to 75 s each on one H100.", "PBEsol single point, with a search for lower electronic states, in the DFT code (160 atoms): 32 s on one H100.", "PBEsol single point, with a search for lower electronic states, in the DFT code, 4 runs (160 atoms): 25 to 38 s each on one H200.", "RPBE single point, with a search for lower electronic states, in the DFT code, 5 runs (160 atoms): 28 to 43 s each on one H200."]}